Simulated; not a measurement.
{"material": "Fm-3m Li₂Se(110) on Pnma CaSnO₃(010)", "family": "junctions of semiconductors and insulators", "design": {"substrate": "CaSnO3", "film": "Li2Se", "fit": 1}, "method": "One abrupt interface between two stoichiometric slabs in vacuum, at 0 K, with the film strained to the substrate. Indices are on the axes of each space group's standard setting. Each crystal was relaxed beforehand in r²SCAN+rVV10 in VASP. The learned potential PET-MAD ranked its faces and endings, and with D3 chose the arrangement, and but for magnetic metals and some other magnets set the film's thinning and inner displacements and each slab's far face, which DFT holds as they are. r²SCAN+rVV10 in our DFT code (PAW, 480 eV, dipole correction) relaxed up to 6 Å on each side of the interface, and the same atoms of each slab alone, for up to three pairs of endings. The values are those of the pair with the highest work of separation less the cost of its two cuts, which is the potential's less what the bare slabs gain in DFT. Band edges are those of the unstrained bulk crystals in HSE06, plus any spin–orbit shift from r²SCAN in VASP, lined up by the atoms' potentials in each slab's middle, and followed to the interface along any field there.", "check_against_measurements": {"summary": "The valence offsets were compared with published measurements on 103 pairs, whatever face was measured, and the conduction offsets on 40, many of them derived from measured gaps. They were 0.91 and 0.93 eV off (root mean square). Half of the valence offsets were within 0.38 eV, but 19 missed by over 1 eV, and the worst by 3.9 eV. Sorted afterwards, those with a face that is said to be made neutral by a partly filled plane, or with a warning of a field, did no better than predicting no change, and those with a gap of over 6 eV were about 1.2 eV off. The work and the dipole are unchecked. About a fifth of the library was added after this comparison: most of its magnets, ordered alloys and semimetals, every crystal of over 24 atoms, and those with Pr, Nd or a noble gas.", "properties": {"valence offset": {"bar": "missed, with a mean error in a change of 0.92 eV, against a bar of 0.35 and 1.76 for predicting no change", "least_change_taken_as_resolved": "0.95 eV"}, "conduction offset": {"bar": "missed, with a mean error in a change of 0.70 eV, against a bar of 0.35 and 1.42 for predicting no change", "least_change_taken_as_resolved": "0.95 eV"}}}, "known_limit": "Our DFT code often warns that a k-mesh, which is shifted off Γ, lacks the crystal's symmetry. For 107 bulk crystals with that warning, the HSE06 gaps were within 0.1 eV of VASP's. Its effect on the slabs is untested.", "warnings": ["Nothing tests how far the two crystals would react in time, or whether this interface could be grown. Other faces, endings or oxygen contents can give very different values."], "caution": "Some of these results are doubtful; see the notes after them.", "substrate": {"formula": "CaSnO3", "space_group": "Pnma", "lattice_lengths_A": [5.683, 7.885, 5.51], "face": "(010)", "cells_in_the_ending": 1, "outer_planes_before_relaxing": "O₂, Sn₂ at 0.4 Å, O₂ at 0.9 Å, Ca₂O₂ at 2.4 Å", "on_the_relaxed_bare_face": "each element's outermost atom lies at a depth of 0.0 Å for O, 0.4 Å for Sn and 2.3 Å for Ca", "hse06_gap_eV": 4.21, "r2scan_rvv10_gap_without_spin_orbit_coupling_eV": 3.25, "spin_orbit_coupling_included": true, "bare_ionisation_energy_eV": 7.57, "bare_electron_affinity_eV": 3.36}, "film": {"formula": "Li2Se", "space_group": "Fm-3m", "lattice_lengths_A": [5.954, 5.954, 5.954], "face": "(110)", "cells_in_the_ending": 1, "outer_planes_before_relaxing": "Li₂Se, Li₂Se at 2.1 Å", "on_the_relaxed_bare_face": "each element's outermost atom lies at a depth of 0.0 Å for Se and 0.1 Å for Li", "note": "The lattice lengths are the unstrained crystal's, and the bare levels the strained film's.", "hse06_gap_eV": 3.68, "r2scan_rvv10_gap_without_spin_orbit_coupling_eV": 3.4, "spin_orbit_coupling_included": true, "bare_ionisation_energy_eV": 5.71, "bare_electron_affinity_eV": 2.03}, "fit": "4 cells of Li₂Se(110) on 3 of CaSnO₃(010), with [001] along [100], in 93.9 Å² and 258 atoms; the film is strained by −1.8% and −4.5% in the plane and +1.6% along its normal", "values": {"valence_offset_eV": 2.38, "conduction_offset_eV": 1.84, "work_of_separation_J_per_m2": 1.18, "shortest_distance_across_A": 1.86, "interface_dipole_eV": 0.52, "alignment": "staggered (type II), with the lower conduction edge in CaSnO₃ and the higher valence edge in Li₂Se"}, "standard_errors": {}, "definitions": {"valence_offset_eV": "The film's valence edge less the substrate's.", "conduction_offset_eV": "The film's conduction edge less the substrate's.", "work_of_separation_J_per_m2": "The energy to part the interface into two relaxed slabs, with the film still strained.", "shortest_distance_across_A": "The shortest distance between an atom of the substrate and one of the film.", "interface_dipole_eV": "How far joining raises the film's levels against the substrate's, from where a common vacuum level puts them."}, "search": ["the learned potential PET-MAD, with D3's dispersion, relaxed 32 placings of 2 pairs of endings, and has a work of separation of 1.27 J/m² for this one", "CaSnO₃ ends, before relaxing and in one cell of its face, in O₂, Sn₂ at 0.4 Å, O₂ at 0.9 Å, Ca₂O₂ at 2.4 Å", "Li₂Se ends, before relaxing and in one cell of its face, in Li₂Se, Li₂Se at 2.1 Å"], "other_endings": ["in the same DFT with CaSnO₃ ending in Ca₂O₂, O₂ at 1.5 Å, Sn₂ at 2.0 Å, O₂ at 2.4 Å, which ranks 0.46 J/m² behind: valence offset +2.20 eV, conduction offset +1.66 eV, dipole +1.80 eV and work of separation 0.73 J/m², with a bare ionisation energy of 6.11 eV for CaSnO₃ and Li–O nearest across (its joined cell's furthest atom, of Li, moved 1.86 Å; less sure, for a rearranged joined cell)"], "bonding": "shortest distance across 1.86 Å (Li–O, the film's atom first); contacts within 1.17 times their covalent radii and 0.7 Å of both atoms' shortest: Li–O 13.8 per nm² at 1.86–2.15 Å, Se–Sn 5.3 per nm² at 2.67–2.96 Å", "structure": {"cell_A": [[0.0, 5.683, 0.0], [-16.53, 0.0, 0.0], [0.0, 0.0, 50.4]], "symbols": "Ca Ca O O O O Sn Sn O O Ca Ca O O O O Sn Sn O O Ca Ca O O O O Sn Sn O O Ca Ca O O O O Sn Sn O O Ca Ca O O O O Sn Sn O O Ca Ca O O O O Sn Sn O O Ca Ca O O O O Sn Sn O O Ca Ca O O O O Sn Sn O O Ca Ca O O O O Sn Sn O O Ca Ca O O O O Sn Sn O O Ca Ca O O O O Sn Sn O O Ca Ca O O O O Sn Sn O O Ca Ca O O O O Sn Sn O O Ca Ca O O O O Sn Sn O O Ca Ca O O O O Sn Sn O O Li Li Se Li Li Se Li Li Se Li Li Se Li Li Se Li Li Se Li Li Se Li Li Se Li Li Se Li Li Se Li Li Se Li Li Se Li Li Se Li Li Se Li Li Se Li Li Se Li Li Se Li Li Se Li Li Se Li Li Se Li Li Se Li Li Se Li Li Se Li Li Se Li Li Se Li Li Se Li Li Se Li Li Se Li Li Se Li Li Se Li Li Se Li Li Se Li Li Se Li Li Se Li Li Se Li Li Se", "substrate_atoms": 150, "positions_from_the_learned_potential_A": [[-8.14, 0.35, 6.71], [-11.15, 3.2, 6.71], [-7.79, 2.62, 6.52], [-5.98, 5.46, 6.52], [-9.98, 1.75, 8.08], [-9.3, 4.59, 8.08], [-11.0, 0.01, 8.47], [-8.28, 2.85, 8.47], [-6.56, 3.94, 8.89], [-7.22, 1.1, 8.89], [-8.19, 5.37, 10.46], [-5.58, 2.53, 10.46], [-8.84, 3.06, 10.45], [-10.45, 0.22, 10.45], [-7.18, 1.14, 11.99], [-6.6, 3.98, 11.99], [-8.27, 2.84, 12.42], [-11.02, 0.0, 12.42], [-9.35, 4.54, 12.84], [-9.93, 1.7, 12.84], [-8.34, 0.31, 14.39], [-10.94, 3.15, 14.39], [-7.7, 2.62, 14.39], [-6.08, 5.47, 14.39], [-9.93, 1.7, 15.93], [-9.35, 4.54, 15.93], [-11.02, 0.0, 16.36], [-8.27, 2.84, 16.36], [-6.6, 3.98, 16.78], [-7.18, 1.14, 16.78], [-8.19, 5.38, 18.33], [-5.59, 2.54, 18.33], [-8.83, 3.06, 18.33], [-10.45, 0.22, 18.33], [-7.18, 1.12, 19.88], [-6.58, 3.96, 19.94], [-8.27, 2.82, 20.29], [-11.02, 5.68, 20.27], [-9.36, 4.53, 20.67], [-9.93, 1.68, 20.72], [-8.26, 0.27, 22.17], [-10.96, 3.11, 22.22], [-7.76, 2.55, 22.28], [-6.03, 5.57, 22.27], [-9.86, 1.66, 24.04], [-9.36, 4.49, 23.55], [-10.96, 5.64, 24.1], [-8.23, 2.9, 24.27], [-6.48, 3.86, 24.35], [-7.0, 1.18, 24.89], [-2.63, 0.35, 6.71], [-5.64, 3.2, 6.71], [-2.28, 2.62, 6.52], [-0.47, 5.46, 6.52], [-4.47, 1.75, 8.08], [-3.79, 4.59, 8.08], [-5.49, 0.01, 8.47], [-2.77, 2.85, 8.47], [-1.05, 3.94, 8.89], [-1.71, 1.1, 8.89], [-2.68, 5.37, 10.46], [-0.07, 2.53, 10.46], [-3.33, 3.06, 10.45], [-4.94, 0.22, 10.45], [-1.67, 1.14, 11.99], [-1.09, 3.98, 11.99], [-2.76, 2.84, 12.42], [-5.51, 0.0, 12.42], [-3.84, 4.54, 12.84], [-4.42, 1.7, 12.84], [-2.83, 0.31, 14.39], [-5.43, 3.15, 14.39], [-2.19, 2.62, 14.39], [-0.57, 5.47, 14.39], [-4.42, 1.7, 15.93], [-3.84, 4.54, 15.93], [-5.51, 0.0, 16.36], [-2.76, 2.84, 16.36], [-1.09, 3.98, 16.78], [-1.67, 1.14, 16.78], [-2.68, 5.38, 18.33], [-0.08, 2.54, 18.33], [-3.32, 3.06, 18.33], [-4.94, 0.22, 18.33], [-1.65, 1.12, 19.88], [-1.04, 3.96, 20.01], [-2.77, 2.83, 20.29], [-5.49, 5.68, 20.29], [-3.78, 4.58, 20.61], [-4.43, 1.71, 20.7], [-2.74, 0.25, 22.17], [-5.49, 3.1, 22.24], [-2.22, 2.51, 22.25], [-0.37, 0.01, 22.37], [-4.39, 1.66, 24.01], [-3.88, 4.45, 23.45], [-5.43, 5.58, 24.26], [-2.8, 2.91, 24.2], [-1.03, 3.86, 24.19], [-1.63, 1.27, 24.93], [-13.65, 0.35, 6.71], [-0.13, 3.2, 6.71], [-13.3, 2.62, 6.52], [-11.49, 5.46, 6.52], [-15.49, 1.75, 8.08], [-14.81, 4.59, 8.08], [-16.51, 0.01, 8.47], [-13.79, 2.85, 8.47], [-12.07, 3.94, 8.89], [-12.73, 1.1, 8.89], [-13.7, 5.37, 10.46], [-11.09, 2.53, 10.46], [-14.35, 3.06, 10.45], [-15.96, 0.22, 10.45], [-12.69, 1.14, 11.99], [-12.11, 3.98, 11.99], [-13.78, 2.84, 12.42], [0.0, 0.0, 12.42], [-14.86, 4.54, 12.84], [-15.44, 1.7, 12.84], [-13.85, 0.31, 14.39], [-16.45, 3.15, 14.39], [-13.21, 2.62, 14.39], [-11.59, 5.47, 14.39], [-15.44, 1.7, 15.93], [-14.86, 4.54, 15.93], [0.0, 0.0, 16.36], [-13.78, 2.84, 16.36], [-12.11, 3.98, 16.78], [-12.69, 1.14, 16.78], [-13.7, 5.38, 18.33], [-11.1, 2.54, 18.33], [-14.34, 3.06, 18.33], [-15.96, 0.22, 18.33], [-12.7, 1.14, 19.87], [-12.1, 3.95, 19.94], [-13.78, 2.83, 20.31], [-16.5, 0.01, 20.3], [-14.86, 4.53, 20.76], [-15.43, 1.7, 20.74], [-13.92, 0.28, 22.3], [-16.49, 3.14, 22.24], [-13.35, 2.57, 22.36], [-11.65, 5.58, 22.21], [-15.3, 1.65, 24.54], [-14.78, 4.59, 24.04], [-0.09, 5.63, 24.43], [-13.63, 2.91, 24.38], [-11.82, 3.83, 24.29], [-12.48, 1.11, 24.84], [-2.66, 5.4, 43.75], [-2.66, 2.8, 43.76], [-0.59, 4.1, 43.88], [-0.59, 2.72, 41.74], [-0.59, 5.49, 41.74], [-2.66, 1.26, 41.75], [-2.66, 5.54, 39.6], [-2.66, 2.67, 39.6], [-0.59, 4.1, 39.59], [-0.59, 2.7, 37.48], [-0.59, 5.51, 37.48], [-2.66, 1.26, 37.48], [-2.66, 5.54, 35.34], [-2.66, 2.67, 35.34], [-0.59, 4.1, 35.34], [-0.59, 2.7, 33.2], [-0.59, 5.51, 33.2], [-2.66, 1.26, 33.2], [-2.71, 5.6, 31.02], [-2.69, 2.72, 31.06], [-0.62, 4.17, 31.11], [-0.77, 2.88, 28.93], [-0.59, 0.09, 29.1], [-2.69, 1.39, 28.95], [-2.32, 0.42, 26.54], [-0.25, 2.64, 25.4], [-0.24, 4.68, 26.95], [-6.79, 5.4, 43.75], [-6.79, 2.8, 43.76], [-4.72, 4.1, 43.88], [-4.72, 2.72, 41.74], [-4.72, 5.49, 41.74], [-6.79, 1.26, 41.75], [-6.79, 5.54, 39.6], [-6.79, 2.67, 39.6], [-4.72, 4.1, 39.59], [-4.73, 2.7, 37.48], [-4.73, 5.51, 37.48], [-6.79, 1.26, 37.48], [-6.79, 5.54, 35.34], [-6.79, 2.67, 35.34], [-4.73, 4.1, 35.34], [-4.73, 2.7, 33.2], [-4.73, 5.51, 33.2], [-6.79, 1.26, 33.2], [-6.77, 5.52, 31.01], [-6.75, 2.62, 30.96], [-4.74, 4.11, 31.02], [-4.74, 2.77, 28.7], [-4.64, 5.57, 28.79], [-6.76, 1.19, 28.82], [-7.55, 0.36, 26.45], [-5.63, 2.54, 25.36], [-4.19, 4.36, 26.48], [-10.92, 5.4, 43.75], [-10.92, 2.8, 43.76], [-8.86, 4.1, 43.88], [-8.86, 2.72, 41.74], [-8.86, 5.49, 41.74], [-10.92, 1.26, 41.75], [-10.92, 5.54, 39.6], [-10.92, 2.67, 39.6], [-8.86, 4.1, 39.59], [-8.86, 2.7, 37.48], [-8.86, 5.51, 37.48], [-10.92, 1.26, 37.48], [-10.92, 5.54, 35.34], [-10.92, 2.67, 35.34], [-8.86, 4.1, 35.34], [-8.86, 2.7, 33.2], [-8.86, 5.51, 33.2], [-10.92, 1.26, 33.2], [-10.9, 5.46, 31.08], [-10.89, 2.6, 31.04], [-8.83, 4.03, 31.06], [-8.86, 2.55, 28.81], [-8.75, 5.41, 28.99], [-10.9, 1.08, 28.97], [-11.0, 4.99, 27.33], [-11.06, 2.56, 25.52], [-8.94, 3.9, 26.68], [-15.05, 5.4, 43.75], [-15.05, 2.8, 43.76], [-12.99, 4.1, 43.88], [-12.99, 2.72, 41.74], [-12.99, 5.49, 41.74], [-15.05, 1.26, 41.75], [-15.06, 5.54, 39.6], [-15.05, 2.67, 39.6], [-12.99, 4.1, 39.59], [-12.99, 2.7, 37.48], [-12.99, 5.51, 37.48], [-15.06, 1.26, 37.48], [-15.06, 5.54, 35.34], [-15.06, 2.67, 35.34], [-12.99, 4.1, 35.34], [-12.99, 2.7, 33.2], [-12.99, 5.51, 33.2], [-15.06, 1.26, 33.2], [-15.06, 5.58, 31.11], [-15.08, 2.76, 31.14], [-12.97, 4.09, 31.11], [-12.89, 2.55, 29.06], [-13.18, 5.49, 28.95], [-15.08, 1.4, 29.14], [-13.95, 0.12, 25.55], [-15.1, 3.15, 27.57], [-13.03, 3.83, 26.96]], "relaxed_positions_A": [[-8.14, 0.35, 6.71], [-11.15, 3.2, 6.71], [-7.79, 2.62, 6.52], [-5.98, 5.46, 6.52], [-9.98, 1.75, 8.08], [-9.3, 4.59, 8.08], [-11.0, 0.01, 8.47], [-8.28, 2.85, 8.47], [-6.56, 3.94, 8.89], [-7.22, 1.1, 8.89], [-8.19, 5.37, 10.46], [-5.58, 2.53, 10.46], [-8.84, 3.06, 10.45], [-10.45, 0.22, 10.45], [-7.18, 1.14, 11.99], [-6.6, 3.98, 11.99], [-8.27, 2.84, 12.42], [-11.02, 0.0, 12.42], [-9.35, 4.54, 12.84], [-9.93, 1.7, 12.84], [-8.34, 0.31, 14.39], [-10.94, 3.15, 14.39], [-7.7, 2.62, 14.39], [-6.08, 5.47, 14.39], [-9.93, 1.7, 15.93], [-9.35, 4.54, 15.93], [-11.02, 0.0, 16.36], [-8.27, 2.84, 16.36], [-6.6, 3.98, 16.78], [-7.18, 1.14, 16.78], [-8.19, 5.38, 18.33], [-5.59, 2.54, 18.33], [-8.83, 3.06, 18.33], [-10.45, 0.22, 18.33], [-7.18, 1.13, 19.86], [-6.59, 3.97, 19.92], [-8.28, 2.83, 20.3], [-11.03, 5.68, 20.28], [-9.36, 4.54, 20.66], [-9.93, 1.68, 20.72], [-8.27, 0.28, 22.18], [-10.97, 3.11, 22.23], [-7.76, 2.55, 22.27], [-6.04, 5.56, 22.26], [-9.86, 1.64, 24.01], [-9.37, 4.49, 23.53], [-10.98, 5.63, 24.08], [-8.24, 2.91, 24.26], [-6.48, 3.83, 24.33], [-6.99, 1.16, 24.87], [-2.63, 0.35, 6.71], [-5.64, 3.2, 6.71], [-2.28, 2.62, 6.52], [-0.47, 5.46, 6.52], [-4.47, 1.75, 8.08], [-3.79, 4.59, 8.08], [-5.49, 0.01, 8.47], [-2.77, 2.85, 8.47], [-1.05, 3.94, 8.89], [-1.71, 1.1, 8.89], [-2.68, 5.37, 10.46], [-0.07, 2.53, 10.46], [-3.33, 3.06, 10.45], [-4.94, 0.22, 10.45], [-1.67, 1.14, 11.99], [-1.09, 3.98, 11.99], [-2.76, 2.84, 12.42], [-5.51, 0.0, 12.42], [-3.84, 4.54, 12.84], [-4.42, 1.7, 12.84], [-2.83, 0.31, 14.39], [-5.43, 3.15, 14.39], [-2.19, 2.62, 14.39], [-0.57, 5.47, 14.39], [-4.42, 1.7, 15.93], [-3.84, 4.54, 15.93], [-5.51, 0.0, 16.36], [-2.76, 2.84, 16.36], [-1.09, 3.98, 16.78], [-1.67, 1.14, 16.78], [-2.68, 5.38, 18.33], [-0.08, 2.54, 18.33], [-3.32, 3.06, 18.33], [-4.94, 0.22, 18.33], [-1.64, 1.13, 19.86], [-1.04, 3.97, 19.97], [-2.76, 2.84, 20.3], [-5.49, 5.68, 20.29], [-3.78, 4.59, 20.59], [-4.42, 1.71, 20.7], [-2.76, 0.28, 22.17], [-5.49, 3.09, 22.24], [-2.21, 2.52, 22.24], [-0.4, -0.02, 22.36], [-4.38, 1.65, 23.97], [-3.88, 4.44, 23.41], [-5.42, 5.56, 24.25], [-2.79, 2.92, 24.21], [-1.01, 3.83, 24.2], [-1.63, 1.27, 24.92], [-13.65, 0.35, 6.71], [-0.13, 3.2, 6.71], [-13.3, 2.62, 6.52], [-11.49, 5.46, 6.52], [-15.49, 1.75, 8.08], [-14.81, 4.59, 8.08], [-16.51, 0.01, 8.47], [-13.79, 2.85, 8.47], [-12.07, 3.94, 8.89], [-12.73, 1.1, 8.89], [-13.7, 5.37, 10.46], [-11.09, 2.53, 10.46], [-14.35, 3.06, 10.45], [-15.96, 0.22, 10.45], [-12.69, 1.14, 11.99], [-12.11, 3.98, 11.99], [-13.78, 2.84, 12.42], [0.0, 0.0, 12.42], [-14.86, 4.54, 12.84], [-15.44, 1.7, 12.84], [-13.85, 0.31, 14.39], [-16.45, 3.15, 14.39], [-13.21, 2.62, 14.39], [-11.59, 5.47, 14.39], [-15.44, 1.7, 15.93], [-14.86, 4.54, 15.93], [0.0, 0.0, 16.36], [-13.78, 2.84, 16.36], [-12.11, 3.98, 16.78], [-12.69, 1.14, 16.78], [-13.7, 5.38, 18.33], [-11.1, 2.54, 18.33], [-14.34, 3.06, 18.33], [-15.96, 0.22, 18.33], [-12.69, 1.16, 19.84], [-12.11, 3.96, 19.91], [-13.78, 2.84, 20.32], [-16.51, 0.02, 20.31], [-14.85, 4.54, 20.75], [-15.43, 1.7, 20.74], [-13.95, 0.31, 22.33], [-16.47, 3.15, 22.27], [-13.33, 2.59, 22.36], [-11.67, 5.57, 22.2], [-15.3, 1.64, 24.41], [-14.8, 4.59, 24.01], [-0.1, 5.62, 24.43], [-13.64, 2.92, 24.4], [-11.82, 3.82, 24.31], [-12.49, 1.11, 24.82], [-2.65, 5.37, 43.74], [-2.65, 2.77, 43.74], [-0.59, 4.07, 43.87], [-0.59, 2.69, 41.72], [-0.59, 5.46, 41.72], [-2.65, 1.23, 41.74], [-2.65, 5.51, 39.59], [-2.65, 2.64, 39.58], [-0.59, 4.07, 39.57], [-0.59, 2.67, 37.46], [-0.59, 5.48, 37.46], [-2.65, 1.23, 37.46], [-2.65, 5.51, 35.32], [-2.65, 2.64, 35.32], [-0.59, 4.07, 35.32], [-0.59, 2.67, 33.18], [-0.59, 5.48, 33.18], [-2.65, 1.23, 33.18], [-2.7, 5.56, 31.01], [-2.68, 2.67, 31.04], [-0.59, 4.13, 31.02], [-0.84, 2.84, 28.79], [-0.62, 0.11, 29.07], [-2.73, 1.35, 28.92], [-2.33, 0.42, 26.55], [-0.19, 2.62, 25.43], [-0.27, 4.66, 26.93], [-6.78, 5.37, 43.74], [-6.78, 2.77, 43.74], [-4.72, 4.07, 43.87], [-4.72, 2.69, 41.72], [-4.72, 5.46, 41.72], [-6.78, 1.23, 41.74], [-6.79, 5.51, 39.59], [-6.78, 2.64, 39.58], [-4.72, 4.07, 39.57], [-4.72, 2.67, 37.46], [-4.72, 5.48, 37.46], [-6.79, 1.23, 37.46], [-6.79, 5.51, 35.32], [-6.79, 2.64, 35.32], [-4.72, 4.07, 35.32], [-4.72, 2.67, 33.18], [-4.72, 5.48, 33.18], [-6.79, 1.23, 33.18], [-6.76, 5.5, 31.0], [-6.75, 2.59, 30.96], [-4.73, 4.08, 30.99], [-4.76, 2.74, 28.69], [-4.65, 5.52, 28.79], [-6.76, 1.17, 28.78], [-7.54, 0.36, 26.45], [-5.63, 2.51, 25.35], [-4.16, 4.31, 26.44], [-10.92, 5.37, 43.74], [-10.92, 2.77, 43.74], [-8.85, 4.07, 43.87], [-8.85, 2.69, 41.72], [-8.85, 5.46, 41.72], [-10.92, 1.23, 41.74], [-10.92, 5.51, 39.59], [-10.92, 2.64, 39.58], [-8.85, 4.07, 39.57], [-8.85, 2.67, 37.46], [-8.85, 5.48, 37.46], [-10.92, 1.23, 37.46], [-10.92, 5.51, 35.32], [-10.92, 2.64, 35.32], [-8.85, 4.07, 35.32], [-8.85, 2.67, 33.18], [-8.85, 5.48, 33.18], [-10.92, 1.23, 33.18], [-10.89, 5.45, 31.06], [-10.89, 2.57, 31.02], [-8.83, 4.0, 31.02], [-8.82, 2.54, 28.79], [-8.74, 5.41, 28.99], [-10.86, 1.07, 28.89], [-11.04, 4.89, 27.32], [-11.07, 2.52, 25.53], [-8.95, 3.89, 26.64], [-15.05, 5.37, 43.74], [-15.05, 2.77, 43.74], [-12.98, 4.07, 43.87], [-12.98, 2.69, 41.72], [-12.98, 5.46, 41.72], [-15.05, 1.23, 41.74], [-15.05, 5.51, 39.59], [-15.05, 2.64, 39.58], [-12.98, 4.07, 39.57], [-12.98, 2.67, 37.46], [-12.99, 5.48, 37.46], [-15.05, 1.23, 37.46], [-15.05, 5.51, 35.32], [-15.05, 2.64, 35.32], [-12.99, 4.07, 35.32], [-12.98, 2.67, 33.18], [-12.99, 5.48, 33.18], [-15.05, 1.23, 33.18], [-15.06, 5.58, 31.08], [-15.08, 2.68, 31.13], [-12.98, 4.07, 31.03], [-12.85, 2.52, 28.99], [-13.07, 5.58, 29.0], [-15.06, 1.38, 29.04], [-13.97, 0.15, 25.57], [-15.06, 3.83, 28.34], [-13.15, 3.82, 26.93]], "largest_force_eV_per_A": 0.063}, "notes_on_the_results": {"warnings": ["The joined cell has rearranged, moving an atom of Li in Li₂Se by 2.8 Å, and another search could end elsewhere.", "The crystals have begun to react or mix, and the values include that. These atoms have lost at least half of their shortest bonds to their own crystal, and are bonded to the other: 3 Li of Li₂Se (from Se to O)."]}, "run_times": ["structure search with the learned potential PET-MAD and D3 (258 atoms): 680 s on 16 vCPUs (AMD EPYC).", "r²SCAN+rVV10 potentials and edges of a bulk crystal in our DFT code, 2 runs (3 to 20 atoms): 6 to 9 s each on 16 vCPUs (AMD EPYC).", "HSE06 band edges of a bulk crystal in our DFT code (20 atoms): 8 s on 60 vCPUs (AMD EPYC).", "HSE06 band edges of a bulk crystal in our DFT code (3 atoms): 5 s on 16 vCPUs (AMD EPYC).", "r²SCAN+rVV10 relaxation of a slab in our DFT code, 5 runs (108 to 258 atoms): 67 to 3,073 s each on 16 vCPUs (AMD EPYC, Intel Xeon).", "r²SCAN+rVV10 single point of a slab in our DFT code, 5 runs (108 to 258 atoms): 48 to 919 s each on 16 vCPUs (AMD EPYC, Intel Xeon)."]}